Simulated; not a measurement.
{"property": "wetting of a surface by a metal: the energies of its first pseudomorphic layers", "metal": "Mo", "substrate": "Ir(100)", "series": ["Whole layers on Ir(100), by the metal", "Whole layers of Mo, by the substrate"], "slab": "The slab was cut from the bulk crystal, and its lowest 2 atoms are held. Its cell has 9 atoms.", "method": "Plane-wave PAW DFT, with a dipole correction, a 18×18 k-mesh shifted off Γ and 0.15 eV of Gaussian smearing, from which the energies are extrapolated to none. r²SCAN+rVV10 (cutoff 570 eV) chose the structures. PBEsol (420 eV), rev-vdW-DF2 (420 eV) and RPBE (420 eV) relaxed those again wherever they give a value, with no wider search. Each of these has its own lattice constant. In the DFT code each final energy had a search for lower electronic states with collinear spins, which doesn't try every magnetic order. There is no spin–orbit, zero-point or thermal term, and no vibrations were calculated. The free atom is in each method's lowest state, which needn't be the real atom's.", "search": "Each layer has one atom in the face's smallest cell. It was relaxed from each deep hollow of the best stack so far. Each method then relaxed the best again from a shifted start with no symmetry, while the other places may be saddles. The buried layer began as the first, with its atom and the substrate's top one swapped. The face's smallest cell allows nothing with a longer period, such as a slightly denser or looser layer, a dislocation, a ripple, or an alloy or antiferromagnetic order within a layer, any of which could lie lower. The clean face is unreconstructed too, which favours wetting where the real one reconstructs.", "definitions": "A layer's energy is the best stack's with it less the best without it, for each atom, over the unstrained bulk metal. If the first is negative, a whole layer is lower than large islands on this bare surface, so the metal wets it in equilibrium. If it's positive, this pseudomorphic layer alone doesn't wet.", "known_errors": "This method missed our own mark against measurements. In r²SCAN+rVV10 the first layer's sign gave the observed growth in 29 of 35 pairs, and wrongly said 'wets' in 1 and 'does not wet' in 5, while guessing that metals alone are wetted gets 29. Most of the latter misses are cobalt's. Real growth needn't be in equilibrium, and no nitride or carbide was among those pairs. On twelve of their own faces, metals' layers, which should be zero, were within 0.04 eV of it (about 1% of their cohesive energies). The smallest cell can hold a layer that isn't stable. Growing a stack layer by layer can miss a lower one. ", "layers'_energies_over_the_bulk_metal_eV": {"layer 1": {"r²SCAN+rVV10": -0.05, "PBEsol": -0.04, "rev-vdW-DF2": -0.01, "RPBE": 0.04}, "layer 2": {"r²SCAN+rVV10": 0.06, "PBEsol": 0.05, "rev-vdW-DF2": 0.04, "RPBE": 0.04}, "layer 3": {"r²SCAN+rVV10": 0.44, "PBEsol": 0.45, "rev-vdW-DF2": 0.42, "RPBE": 0.4}}, "agreement_on_the_sign": {"layer 1": "too close to tell, as a value is within 0.04 eV of zero", "layer 2": "too close to tell, as a value is within 0.04 eV of zero", "layer 3": "all 4 methods agree"}, "first_layer's_change_of_the_surface_energy_J_per_m2": {"r²SCAN+rVV10": -0.11, "PBEsol": -0.09, "rev-vdW-DF2": -0.03, "RPBE": 0.08}, "first_layer's_binding_against_free_atoms_eV": {"r²SCAN+rVV10": 6.04, "PBEsol": 7.16, "rev-vdW-DF2": 6.77, "RPBE": 5.61}, "first_layer_buried_under_the_substrate's_top_layer_over_lying_on_it_eV": {"r²SCAN+rVV10": -0.82, "PBEsol": -0.82, "rev-vdW-DF2": -0.86, "RPBE": -0.89}, "free_atom's_unpaired_electrons": {"r²SCAN+rVV10": 6.0, "PBEsol": 6.0, "rev-vdW-DF2": 6.0, "RPBE": 6.0}, "bulk_metal_cohesive_energy_eV": {"r²SCAN+rVV10": 5.99, "PBEsol": 7.12, "rev-vdW-DF2": 6.76, "RPBE": 5.65}, "in_r²SCAN+rVV10": {"surface_cell_ang": [[2.711, 0.0], [0.0, 2.711]], "bulk_metal": "bcc, with a = 3.143 Å", "principal_strains_of_the_layers_percent": {"against its own bcc (100)": [-13.8, -13.8], "against fcc (100) at the same volume per atom": [-3.2, -3.2]}, "clean_slab": {"work_function_eV": 5.73}, "with 1 layer": {"neighbours_beneath_from_the_first_layer_up": ["4 Ir at 2.70 Å, and straight above Ir at a depth of 3.88 Å"], "bader_charges_from_the_first_layer_up_e": [0.41], "Hirshfeld_moments_from_the_first_layer_up_muB": [0.0], "top_layer's_d_band_centre_within_-10_to_8_eV_of_the_Fermi_level_eV": -0.26, "work_function_eV": 4.95, "atoms_ang": ["Ir 0.000 0.000 2.000", "Ir 1.356 1.356 3.917", "Ir 0.000 0.000 5.828", "Ir 1.356 1.356 7.756", "Ir 0.000 0.000 9.666", "Ir 1.356 1.356 11.583", "Ir 0.000 0.000 13.509", "Ir 1.356 1.356 15.391", "Ir 0.000 0.000 17.370", "Mo 1.356 1.356 19.274"]}, "with 2 layers": {"neighbours_beneath_from_the_first_layer_up": ["4 Ir at 2.69 Å, and straight above Ir at a depth of 3.88 Å", "3 Mo at 2.90 Å and 1 Mo at 2.91 Å, and straight above Ir at a depth of 4.06 Å"], "bader_charges_from_the_first_layer_up_e": [0.56, -0.09], "Hirshfeld_moments_from_the_first_layer_up_muB": [0.0, 0.0], "top_layer's_d_band_centre_within_-10_to_8_eV_of_the_Fermi_level_eV": -0.16, "work_function_eV": 4.58, "atoms_ang": ["Ir 0.000 0.000 2.000", "Ir 1.356 1.356 3.917", "Ir -0.001 -0.001 5.829", "Ir 1.354 1.354 7.758", "Ir -0.002 -0.002 9.669", "Ir 1.353 1.353 11.586", "Ir -0.004 -0.004 13.514", "Ir 1.352 1.352 15.393", "Ir -0.004 -0.004 17.396", "Mo 1.351 1.351 19.277", "Mo 2.699 2.699 21.460"]}, "with 3 layers": {"neighbours_beneath_from_the_first_layer_up": ["4 Ir at 2.70 Å, and straight above Ir at a depth of 3.90 Å", "1 Mo at 2.93 Å, 2 Mo at 2.94 Å and 1 Mo at 2.96 Å, and straight above Ir at a depth of 4.14 Å", "1 Mo at 2.54 Å and 2 Mo at 2.96 Å"], "bader_charges_from_the_first_layer_up_e": [0.46, 0.09, -0.09], "Hirshfeld_moments_from_the_first_layer_up_muB": [0.0, 0.0, 0.0], "top_layer's_d_band_centre_within_-10_to_8_eV_of_the_Fermi_level_eV": -0.18, "work_function_eV": 4.61, "atoms_ang": ["Ir 0.000 0.000 2.000", "Ir 1.356 1.356 3.917", "Ir 0.000 0.000 5.829", "Ir 1.355 1.355 7.758", "Ir 0.000 0.000 9.668", "Ir 1.356 1.356 11.585", "Ir 0.000 0.000 13.513", "Ir 1.357 1.357 15.393", "Ir -0.002 -0.002 17.386", "Mo 1.350 1.350 19.290", "Mo 2.688 2.688 21.523", "Mo 3.617 3.617 23.694"]}, "with the buried layer": {"top_atoms_ang": ["Ir 0.000 0.000 13.485", "Ir 1.356 1.356 15.448", "Mo 0.000 0.000 17.406", "Ir 1.356 1.356 19.226"]}}, "run_times": ["r²SCAN+rVV10 relaxation of a bulk metal in the DFT code, 2 runs (1 atoms): 11 to 12 s each on 8 vCPUs (AMD EPYC).", "r²SCAN+rVV10 relaxation of a clean slab (9 atoms): 123 s on 16 vCPUs (AMD EPYC).", "r²SCAN+rVV10 relaxation of whole layers, with the search for lower states, in the DFT code, 4 runs (10 to 12 atoms): 191 to 310 s each on 8 vCPUs (AMD EPYC).", "r²SCAN+rVV10 relaxation of whole layers from a shifted start, with no symmetry, in the DFT code, 8 runs (10 to 12 atoms): 86 to 208 s each on 8 vCPUs (AMD EPYC).", "PBEsol relaxation of a bulk metal in the DFT code, 2 runs (1 atoms): 7 to 8 s each on 8 vCPUs (AMD EPYC).", "PBEsol relaxation of a clean slab (9 atoms): 9 s on 16 vCPUs (AMD EPYC).", "PBEsol relaxation of whole layers, with the search for lower states, in the DFT code, 4 runs (10 to 12 atoms): 60 to 88 s each on 8 vCPUs (AMD EPYC).", "PBEsol relaxation of whole layers from a shifted start, with no symmetry, in the DFT code, 4 runs (10 to 12 atoms): 40 to 135 s each on 8 vCPUs (AMD EPYC, Intel Xeon).", "rev-vdW-DF2 relaxation of a bulk metal in the DFT code, 2 runs (1 atoms): 7 s each on 8 vCPUs (AMD EPYC).", "rev-vdW-DF2 relaxation of a clean slab (9 atoms): 11 s on 16 vCPUs (AMD EPYC).", "rev-vdW-DF2 relaxation of whole layers, with the search for lower states, in the DFT code, 4 runs (10 to 12 atoms): 56 to 106 s each on 8 vCPUs (AMD EPYC).", "rev-vdW-DF2 relaxation of whole layers from a shifted start, with no symmetry, in the DFT code, 4 runs (10 to 12 atoms): 43 to 114 s each on 8 vCPUs (AMD EPYC, Intel Xeon).", "RPBE relaxation of a bulk metal in the DFT code, 2 runs (1 atoms): 7 to 9 s each on 8 vCPUs (AMD EPYC).", "RPBE relaxation of a clean slab (9 atoms): 9 s on 16 vCPUs (AMD EPYC).", "RPBE relaxation of whole layers, with the search for lower states, in the DFT code, 4 runs (10 to 12 atoms): 62 to 86 s each on 8 vCPUs (AMD EPYC).", "RPBE relaxation of whole layers from a shifted start, with no symmetry, in the DFT code, 4 runs (10 to 12 atoms): 48 to 119 s each on 8 vCPUs (AMD EPYC, Intel Xeon).", "r²SCAN+rVV10 single point of a clean slab, with the search for lower states, in the DFT code (9 atoms): 98 s on 16 vCPUs (AMD EPYC).", "r²SCAN+rVV10 states of a free atom in the DFT code (1 atoms): 34 s on 8 vCPUs (AMD EPYC).", "PBEsol single point of a clean slab, with the search for lower states, in the DFT code (9 atoms): 37 s on 16 vCPUs (AMD EPYC).", "PBEsol states of a free atom in the DFT code (1 atoms): 10 s on 8 vCPUs (AMD EPYC).", "rev-vdW-DF2 single point of a clean slab, with the search for lower states, in the DFT code (9 atoms): 44 s on 16 vCPUs (AMD EPYC).", "rev-vdW-DF2 states of a free atom in the DFT code (1 atoms): 18 s on 8 vCPUs (AMD EPYC).", "RPBE single point of a clean slab, with the search for lower states, in the DFT code (9 atoms): 42 s on 16 vCPUs (AMD EPYC).", "RPBE states of a free atom in the DFT code (1 atoms): 9 s on 8 vCPUs (AMD EPYC)."]}